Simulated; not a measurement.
{"series": "Pairs of an interstitial Ga with a defect on a site of Ga in β-Ga2O3, at the charge +2", "what_changes": "the partner", "about": "These values are gathered from the members' own records, and the series may have further members that aren't given here. A pair of members is compared in the methods that have both. The methods disagree on it if two put it in opposite orders, each by more than any stated margin, and it's otherwise too close to tell if one is within that margin. Signs are counted likewise. A percentage is null where the mean size is within the margin. Agreement between methods doesn't show that they're right.", "quantities": [{"quantity": "the relaxation volume with the Fermi level tied to the conduction band's edge, in Å³", "methods_and_checks": ["Plane-wave PAW DFT, from supercells' stresses, with each method on its own lattice. Against measurements, and as a share of their mean size, HSE06 missed the volumes of 12 dopants in Si, Ge, GaAs and diamond by 20% on average, the pressure shifts of 16 levels in Si, Ge, GaAs and InP by 19%, and the traceless dipoles of 6 defects in Si and diamond by 26%, with every clear sign right. Most of those levels' shifts are largely the band's own. No other host was checked, and so no oxide or nitride."], "members": [{"member": "Ca on a site of Ga", "HSE06": 33.9, "DD-r²SCAN": 32.5, "r²SCAN": 32.9}, {"member": "Mg on a site of Ga", "HSE06": 26.2, "DD-r²SCAN": 25.0, "r²SCAN": 25.4}, {"member": "Zn on a site of Ga", "HSE06": 30.2, "DD-r²SCAN": 29.2, "r²SCAN": 29.5}], "agreement": {"margin": 0.7, "all methods": {"on_each_member's_sign": {"agree": 3, "disagree": 0}, "on_each_pair's_order": {"agree": 3, "disagree": 0}}, "DD-r²SCAN against HSE06": {"on_each_member's_sign": {"agree": 3, "disagree": 0}, "on_each_pair's_order": {"agree": 3, "disagree": 0}, "mean_difference": -1.2, "mean_absolute_difference_as_percent_of_the_mean_size": 4.0, "mean_absolute_difference_in_changes_between_members_as_percent_of_their_mean_size": 5.2}, "r²SCAN against HSE06": {"on_each_member's_sign": {"agree": 3, "disagree": 0}, "on_each_pair's_order": {"agree": 3, "disagree": 0}, "mean_difference": -0.833, "mean_absolute_difference_as_percent_of_the_mean_size": 2.8, "mean_absolute_difference_in_changes_between_members_as_percent_of_their_mean_size": 3.9}}}]}